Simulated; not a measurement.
{"material": "Fm-3m HoAs(100) on Pnma TaVO₅(100)", "family": "metals on semiconductors and insulators", "design": {"substrate": "TaVO5", "film": "HoAs", "fit": 1}, "method": "One abrupt interface between two stoichiometric slabs in vacuum, at 0 K, with the film strained to the substrate. Indices are on the axes of each space group's standard setting. Each crystal was relaxed beforehand in r²SCAN+rVV10 in VASP. The learned potential PET-MAD ranked its faces and endings, and with D3 chose the arrangement, and but for magnetic metals and some other magnets set the film's thinning and inner displacements and each slab's far face, which DFT holds as they are. r²SCAN+rVV10 in our DFT code (PAW, 480 eV, dipole correction) relaxed up to 6 Å on each side of the interface, and the same atoms of each slab alone, for up to three pairs of endings. The values are those of the pair with the highest work of separation less the cost of its two cuts, which is the potential's less what the bare slabs gain in DFT. Band edges are those of the unstrained bulk crystals in HSE06, plus any spin–orbit shift from r²SCAN in VASP, lined up by the atoms' potentials in each slab's middle, and followed to the interface along any field there.", "check_against_measurements": {"summary": "The barriers were compared with published measurements on 249 pairs, whatever face was measured and with a pair's two barriers related by its measured gap, and were 0.45 eV off for electrons and 0.53 for holes (root mean square), with the largest misses on wide gaps. Their differences between two substrates under one metal beat predicting none, though for electrons only narrowly without the gaps of over 5 eV, but those between two metals on one substrate didn't: they were 0.44 eV off against 0.38, though 70% of those measured at 0.2 eV or more had the right sign. The works were compared with those of 62 pairs, mostly from liquid drops on ceramics or glass and then raised by 28% (the median by which the solid metals' calculated surface energies exceed their liquids' measured surface tensions), and were 0.76 J/m² too high on average, most of all on nitrides, SiC and diamond, and their differences were worse than predicting none (1.04 against 0.54 J/m²). The dipole is unchecked. Where two metals' barriers were calculated to differ by 0.65 eV or more, the measured difference was typically a third of that, so a ranking of metals is the calculation's, and may not hold in real contacts. The 25 electron barriers that were calculated at 0.6 eV or less, with 1.5 eV or more for holes, were 0.5 eV too low on average. About a fifth of the library was added after this comparison: most of its magnets, ordered alloys and semimetals, every crystal of over 24 atoms, and those with Pr, Nd or a noble gas. Eleven electron barriers with those metals, seven of them Cr's, were then 0.77 eV off, or 0.43 without Cr on BN, which was 2.2 eV too low. Three more were stopped unfinished.", "properties": {"electron barrier": {"bar": "missed, with an error in a change of substrate of 0.63 eV, against a bar of 0.40 and 1.31 for predicting no change", "least_change_taken_as_resolved": "0.65 eV"}, "hole barrier": {"bar": "missed, with an error in a change of substrate of 0.80 eV, against a bar of 0.40 and 1.71 for predicting no change", "least_change_taken_as_resolved": "0.8 eV"}}, "failed": {"a barrier's change between two metals on one substrate": "an error of 0.44 eV, against a bar of 0.40 and 0.38 for predicting no change", "work of separation": "an error in a change of 1.04 J/m², against a bar of 0.45 and 0.54 for predicting no change"}}, "known_limit": "Against measurements of liquid metals on crystals with a gap, this method's works of separation did worse than predicting no change. They are those of ideal, clean faces, and can be many times the measured ones, above all on diamond, SiC and nitrides. Where our DFT code holds a lanthanide's 4f shell in the core, it uses pslibrary's PAW files with an added f projector. That projector was set by agreement with VASP, so a repeat in VASP isn't wholly independent.", "warnings": ["The 4f electrons of Ho are held in the core, as for a trivalent atom, by pslibrary's PAW files with an added f projector that was set by agreement with VASP.", "Only those faces of TaVO₅ that have small cells were tried, so it may have one of lower energy.", "Nothing tests how far the two crystals would react in time, or whether this interface could be grown. Other faces, endings or oxygen contents can give very different values."], "caution": "Some of these results are doubtful; see the notes after them.", "substrate": {"formula": "TaVO5", "space_group": "Pnma", "lattice_lengths_A": [11.886, 5.54, 6.951], "face": "(100)", "cells_in_the_ending": 1, "outer_planes_before_relaxing": "O, V at 1.7 Å, O₂ at 2.1 Å, TaO at 2.7 Å", "on_the_relaxed_bare_face": "each element's outermost atom lies at a depth of 0.0 Å for O, 1.5 Å for V and 2.8 Å for Ta", "hse06_gap_eV": 3.5, "r2scan_rvv10_gap_without_spin_orbit_coupling_eV": 2.52, "spin_orbit_coupling_included": true, "bare_ionisation_energy_eV": 9.42, "bare_electron_affinity_eV": 5.92}, "film": {"formula": "HoAs", "space_group": "Fm-3m", "lattice_lengths_A": [5.763, 5.763, 5.763], "face": "(100)", "cells_in_the_ending": 1, "outer_planes_before_relaxing": "HoAs, HoAs at 2.9 Å", "on_the_relaxed_bare_face": "each element's outermost atom lies at a depth of 0.0 Å for As and 0.2 Å for Ho", "note": "The lattice lengths are the unstrained crystal's, and the bare levels the strained film's.", "bare_work_function_eV": 4.02}, "fit": "7 cells of HoAs(100) on 3 of TaVO₅(100), with [013] along [011], in 115.5 Å² and 224 atoms; the film is strained by +2.2% and −2.8% in the plane and +0.4% along its normal", "values": {"electron_barrier_eV": 0.02, "hole_barrier_eV": 3.47, "work_of_separation_J_per_m2": 0.5, "shortest_distance_across_A": 2.18, "interface_dipole_eV": -1.92}, "standard_errors": {"electron_barrier_eV": 0.2, "hole_barrier_eV": 0.2, "interface_dipole_eV": 0.2}, "definitions": {"electron_barrier_eV": "The substrate's conduction edge less the Fermi level.", "hole_barrier_eV": "The Fermi level less the substrate's valence edge.", "work_of_separation_J_per_m2": "The energy to part the interface into two relaxed slabs, with the film still strained.", "shortest_distance_across_A": "The shortest distance between an atom of the substrate and one of the film.", "interface_dipole_eV": "How far joining raises the film's levels against the substrate's, from where a common vacuum level puts them.", "standard_errors": "Rough allowances for tied endings, a field in a slab, charge in r²SCAN's bands or a semimetal's gap on the k-mesh. They aren't statistical, and leave out the method's own error."}, "search": ["the learned potential PET-MAD, with D3's dispersion, relaxed 32 placings, and has a work of separation of 0.71 J/m² for this one", "TaVO₅ ends, before relaxing and in one cell of its face, in O, V at 1.7 Å, O₂ at 2.1 Å, TaO at 2.7 Å", "HoAs ends, before relaxing and in one cell of its face, in HoAs, HoAs at 2.9 Å", "the potential has no spin, and was given Y in place of Ho"], "other_endings": [], "bonding": "shortest distance across 2.18 Å (Ho–O, the film's atom first); contacts within 1.17 times their covalent radii and 0.7 Å of both atoms' shortest: Ho–O 2.6 per nm² at 2.18–2.28 Å", "structure": {"cell_A": [[5.54, 6.951, 0.0], [-11.079, 6.951, 0.0], [0.0, 0.0, 50.4]], "symbols": "O V O O O Ta O O Ta O O O V O O V O O O Ta O O Ta O O O V O O V O O O Ta O O Ta O O O V O O V O O O Ta O O Ta O O O V O O V O O O Ta O O Ta O O O V O O V O O O Ta O O Ta O O O V O O V O O O Ta O O Ta O O O V O O V O O O Ta O O Ta O O O V O O V O O O Ta O O Ta O O O V O O V O O O Ta O O Ta O O O V O O V O O O Ta O O Ta O O O V O O V O O O Ta O O Ta O O O V O Ho As Ho As Ho As Ho As Ho As Ho As Ho As Ho As Ho As Ho As Ho As Ho As Ho As Ho As Ho As Ho As Ho As Ho As Ho As Ho As Ho As Ho As Ho As Ho As Ho As Ho As Ho As Ho As", "substrate_atoms": 168, "positions_from_the_learned_potential_A": [[-6.92, 6.66, 7.49], [-1.4, 7.25, 8.95], [-5.51, 8.28, 9.18], [-2.84, 8.26, 9.15], [-6.93, 5.91, 10.12], [-4.16, 9.1, 10.26], [-5.49, 10.46, 10.68], [-2.8, 10.44, 10.66], [-6.93, 4.49, 11.41], [-4.15, 8.06, 11.76], [-5.55, 5.71, 12.42], [-8.34, 5.68, 12.41], [-9.7, 6.56, 12.73], [-1.39, 10.5, 13.2], [-4.15, 7.13, 14.32], [-1.38, 10.23, 14.91], [-5.53, 9.35, 15.3], [-2.78, 9.35, 15.3], [-6.92, 4.74, 15.79], [-4.15, 8.05, 16.05], [-5.54, 6.95, 16.74], [-2.77, 6.95, 16.74], [-6.92, 5.85, 17.44], [-4.15, 9.16, 17.7], [-5.55, 4.56, 18.19], [-2.76, 11.51, 18.19], [-4.15, 10.62, 18.58], [-6.92, 6.77, 19.17], [-4.15, 10.25, 20.26], [-1.38, 7.15, 20.85], [-5.53, 8.03, 21.24], [-2.78, 8.03, 21.24], [-6.92, 5.68, 21.73], [-4.15, 9.33, 21.99], [-5.54, 10.43, 22.69], [-2.77, 10.43, 22.69], [-6.92, 4.57, 23.38], [-4.15, 8.22, 23.64], [-5.55, 5.87, 24.14], [-8.3, 5.87, 24.14], [-9.69, 6.76, 24.52], [-1.38, 10.6, 25.11], [-4.12, 7.05, 26.29], [-1.45, 10.1, 26.7], [-5.7, 9.13, 27.07], [-2.89, 9.33, 27.07], [-6.89, 4.71, 27.58], [-4.17, 8.01, 27.95], [-5.53, 6.98, 28.8], [-2.74, 7.1, 28.87], [-6.99, 5.77, 29.06], [-4.33, 9.54, 29.29], [-5.78, 4.81, 30.26], [-2.98, 11.91, 30.0], [-4.35, 10.88, 30.34], [-4.16, 10.29, 31.86], [4.16, 6.66, 7.49], [-6.94, 7.25, 8.95], [0.03, 1.33, 9.18], [-8.38, 8.26, 9.15], [4.15, 5.91, 10.12], [1.38, 2.15, 10.26], [0.05, 3.51, 10.68], [2.74, 3.49, 10.66], [-6.93, 11.44, 11.41], [-9.69, 8.06, 11.76], [-5.55, 12.66, 12.42], [2.74, 5.68, 12.41], [1.38, 6.56, 12.73], [-6.93, 10.5, 13.2], [-9.69, 7.13, 14.32], [-6.92, 10.23, 14.91], [0.01, 2.4, 15.3], [-8.32, 9.35, 15.3], [-6.92, 11.7, 15.79], [-9.69, 8.05, 16.05], [0.0, 0.0, 16.74], [-8.31, 6.95, 16.74], [4.15, 5.85, 17.44], [1.38, 2.21, 17.7], [-5.55, 11.51, 18.19], [2.78, 4.56, 18.19], [1.38, 3.67, 18.58], [4.15, 6.77, 19.17], [1.38, 3.3, 20.26], [-6.92, 7.15, 20.85], [0.01, 1.08, 21.24], [-8.32, 8.03, 21.24], [4.15, 5.68, 21.73], [1.38, 2.38, 21.99], [0.0, 3.48, 22.69], [2.77, 3.48, 22.69], [-6.92, 11.53, 23.38], [-9.69, 8.22, 23.64], [-5.55, 12.82, 24.14], [2.78, 5.87, 24.14], [1.38, 6.76, 24.52], [-6.92, 10.6, 25.11], [-9.66, 7.2, 26.26], [-6.93, 10.2, 26.73], [-0.14, 2.33, 27.19], [-8.43, 9.59, 27.2], [-6.58, 11.83, 27.4], [-9.67, 8.17, 27.93], [-11.0, 7.04, 28.76], [-8.18, 7.21, 28.66], [4.18, 5.83, 28.94], [1.29, 2.42, 29.58], [-5.91, 11.77, 30.25], [2.52, 4.8, 29.31], [1.45, 3.95, 30.33], [2.28, 3.92, 31.78], [-1.38, 6.66, 7.49], [4.14, 7.25, 8.95], [0.03, 8.28, 9.18], [2.7, 8.26, 9.15], [-1.39, 5.91, 10.12], [1.38, 9.1, 10.26], [-5.49, 3.51, 10.68], [-2.8, 3.49, 10.66], [-1.39, 4.49, 11.41], [1.39, 8.06, 11.76], [-0.01, 5.71, 12.42], [-2.8, 5.68, 12.41], [-4.16, 6.56, 12.73], [-1.39, 3.55, 13.2], [1.38, 7.13, 14.32], [-1.38, 3.28, 14.91], [0.01, 9.35, 15.3], [-2.78, 2.4, 15.3], [-1.38, 4.74, 15.79], [1.38, 8.05, 16.05], [0.0, 6.95, 16.74], [2.77, 6.95, 16.74], [-1.38, 5.85, 17.44], [1.38, 9.16, 17.7], [-0.01, 4.56, 18.19], [-2.76, 4.56, 18.19], [-4.15, 3.67, 18.58], [-1.38, 6.77, 19.17], [-4.15, 3.3, 20.26], [4.15, 7.15, 20.85], [0.01, 8.03, 21.24], [2.76, 8.03, 21.24], [-1.38, 5.68, 21.73], [1.38, 9.33, 21.99], [-5.54, 3.48, 22.69], [-2.77, 3.48, 22.69], [-1.38, 4.57, 23.38], [1.38, 8.22, 23.64], [-0.01, 5.87, 24.14], [-2.76, 5.87, 24.14], [-4.15, 6.76, 24.52], [-1.38, 3.65, 25.11], [1.38, 6.99, 26.29], [-1.5, 3.18, 26.72], [-0.16, 9.1, 27.04], [-2.9, 2.32, 26.96], [-1.57, 4.68, 27.73], [1.31, 7.96, 27.94], [-0.02, 6.91, 28.8], [2.88, 7.26, 28.78], [-1.49, 5.67, 29.26], [1.21, 9.57, 29.18], [-0.14, 4.79, 30.39], [-2.89, 4.76, 30.33], [-4.38, 3.76, 30.43], [0.86, 9.85, 31.81], [-2.37, 7.76, 42.76], [0.01, 9.25, 42.91], [0.01, 9.25, 39.95], [-2.37, 7.76, 39.92], [-2.35, 7.79, 36.97], [0.02, 9.25, 37.02], [0.09, 9.31, 33.86], [-2.32, 7.75, 34.07], [-6.32, 8.75, 42.76], [-3.95, 10.24, 42.91], [-3.95, 10.24, 39.95], [-6.32, 8.75, 39.92], [-6.34, 8.78, 36.98], [-3.95, 10.24, 37.05], [-3.95, 10.24, 34.02], [-6.36, 8.71, 34.11], [0.8, 2.79, 42.76], [3.18, 4.28, 42.91], [3.18, 4.28, 39.95], [0.8, 2.79, 39.92], [0.81, 2.8, 37.03], [3.16, 4.28, 37.03], [3.1, 4.23, 33.82], [0.74, 2.74, 34.22], [-3.16, 3.79, 42.76], [-0.78, 5.28, 42.91], [-0.78, 5.28, 39.95], [-3.16, 3.79, 39.92], [-3.16, 3.79, 37.04], [-0.78, 5.29, 37.07], [-0.76, 5.28, 34.18], [-3.08, 3.83, 34.25], [-7.11, 4.78, 42.76], [-4.74, 6.27, 42.91], [-4.74, 6.27, 39.95], [-7.11, 4.78, 39.92], [-7.1, 4.76, 36.98], [-4.74, 6.29, 37.06], [-4.72, 6.29, 34.21], [-7.09, 4.81, 34.11], [-5.53, 12.72, 42.76], [-8.7, 7.26, 42.91], [-8.69, 7.26, 39.95], [-5.53, 12.72, 39.92], [-5.55, 12.7, 36.98], [-8.7, 7.25, 37.07], [-8.72, 7.24, 34.21], [-5.58, 12.74, 34.09], [1.59, 6.77, 42.76], [-1.57, 1.3, 42.91], [-1.57, 1.3, 39.95], [1.59, 6.76, 39.92], [1.59, 6.76, 36.98], [-1.58, 1.3, 37.09], [-1.59, 1.3, 34.23], [1.59, 6.78, 34.08]], "relaxed_positions_A": [[-6.92, 6.66, 7.49], [-1.4, 7.25, 8.95], [-5.51, 8.28, 9.18], [-2.84, 8.26, 9.15], [-6.93, 5.91, 10.12], [-4.16, 9.1, 10.26], [-5.49, 10.46, 10.68], [-2.8, 10.44, 10.66], [-6.93, 4.49, 11.41], [-4.15, 8.06, 11.76], [-5.55, 5.71, 12.42], [-8.34, 5.68, 12.41], [-9.7, 6.56, 12.73], [-1.39, 10.5, 13.2], [-4.15, 7.13, 14.32], [-1.38, 10.23, 14.91], [-5.53, 9.35, 15.3], [-2.78, 9.35, 15.3], [-6.92, 4.74, 15.79], [-4.15, 8.05, 16.05], [-5.54, 6.95, 16.74], [-2.77, 6.95, 16.74], [-6.92, 5.85, 17.44], [-4.15, 9.16, 17.7], [-5.55, 4.56, 18.19], [-2.76, 11.51, 18.19], [-4.15, 10.62, 18.58], [-6.92, 6.77, 19.17], [-4.15, 10.25, 20.26], [-1.38, 7.15, 20.85], [-5.53, 8.03, 21.24], [-2.78, 8.03, 21.24], [-6.92, 5.68, 21.73], [-4.15, 9.33, 21.99], [-5.54, 10.43, 22.69], [-2.77, 10.43, 22.69], [-6.92, 4.57, 23.38], [-4.15, 8.22, 23.64], [-5.55, 5.87, 24.14], [-8.3, 5.87, 24.14], [-9.69, 6.76, 24.52], [-1.38, 10.6, 25.11], [-4.13, 7.06, 26.26], [-1.45, 10.08, 26.71], [-5.7, 9.11, 27.09], [-2.89, 9.32, 27.07], [-6.89, 4.68, 27.61], [-4.17, 8.0, 27.98], [-5.52, 6.95, 28.78], [-2.74, 7.06, 28.85], [-6.99, 5.74, 29.09], [-4.32, 9.47, 29.31], [-5.79, 4.78, 30.28], [-3.0, 11.88, 29.98], [-4.36, 10.84, 30.35], [-4.16, 10.3, 31.87], [4.16, 6.66, 7.49], [-6.94, 7.25, 8.95], [0.03, 1.33, 9.18], [-8.38, 8.26, 9.15], [4.15, 5.91, 10.12], [1.38, 2.15, 10.26], [0.05, 3.51, 10.68], [2.74, 3.49, 10.66], [-6.93, 11.44, 11.41], [-9.69, 8.06, 11.76], [-5.55, 12.66, 12.42], [2.74, 5.68, 12.41], [1.38, 6.56, 12.73], [-6.93, 10.5, 13.2], [-9.69, 7.13, 14.32], [-6.92, 10.23, 14.91], [0.01, 2.4, 15.3], [-8.32, 9.35, 15.3], [-6.92, 11.7, 15.79], [-9.69, 8.05, 16.05], [0.0, 0.0, 16.74], [-8.31, 6.95, 16.74], [4.15, 5.85, 17.44], [1.38, 2.21, 17.7], [-5.55, 11.51, 18.19], [2.78, 4.56, 18.19], [1.38, 3.67, 18.58], [4.15, 6.77, 19.17], [1.38, 3.3, 20.26], [-6.92, 7.15, 20.85], [0.01, 1.08, 21.24], [-8.32, 8.03, 21.24], [4.15, 5.68, 21.73], [1.38, 2.38, 21.99], [0.0, 3.48, 22.69], [2.77, 3.48, 22.69], [-6.92, 11.53, 23.38], [-9.69, 8.22, 23.64], [-5.55, 12.82, 24.14], [2.78, 5.87, 24.14], [1.38, 6.76, 24.52], [-6.92, 10.6, 25.11], [-9.66, 7.19, 26.23], [-6.93, 10.18, 26.74], [-0.15, 2.28, 27.18], [-8.44, 9.57, 27.18], [-6.59, 11.81, 27.42], [-9.67, 8.16, 27.97], [-10.98, 7.01, 28.76], [-8.19, 7.18, 28.64], [4.19, 5.81, 28.96], [1.29, 2.39, 29.57], [-5.92, 11.72, 30.25], [2.51, 4.79, 29.34], [1.45, 3.94, 30.36], [2.25, 3.89, 31.79], [-1.38, 6.66, 7.49], [4.14, 7.25, 8.95], [0.03, 8.28, 9.18], [2.7, 8.26, 9.15], [-1.39, 5.91, 10.12], [1.38, 9.1, 10.26], [-5.49, 3.51, 10.68], [-2.8, 3.49, 10.66], [-1.39, 4.49, 11.41], [1.39, 8.06, 11.76], [-0.01, 5.71, 12.42], [-2.8, 5.68, 12.41], [-4.16, 6.56, 12.73], [-1.39, 3.55, 13.2], [1.38, 7.13, 14.32], [-1.38, 3.28, 14.91], [0.01, 9.35, 15.3], [-2.78, 2.4, 15.3], [-1.38, 4.74, 15.79], [1.38, 8.05, 16.05], [0.0, 6.95, 16.74], [2.77, 6.95, 16.74], [-1.38, 5.85, 17.44], [1.38, 9.16, 17.7], [-0.01, 4.56, 18.19], [-2.76, 4.56, 18.19], [-4.15, 3.67, 18.58], [-1.38, 6.77, 19.17], [-4.15, 3.3, 20.26], [4.15, 7.15, 20.85], [0.01, 8.03, 21.24], [2.76, 8.03, 21.24], [-1.38, 5.68, 21.73], [1.38, 9.33, 21.99], [-5.54, 3.48, 22.69], [-2.77, 3.48, 22.69], [-1.38, 4.57, 23.38], [1.38, 8.22, 23.64], [-0.01, 5.87, 24.14], [-2.76, 5.87, 24.14], [-4.15, 6.76, 24.52], [-1.38, 3.65, 25.11], [1.39, 7.01, 26.26], [-1.5, 3.17, 26.74], [-0.15, 9.08, 27.04], [-2.92, 2.33, 26.97], [-1.52, 4.64, 27.78], [1.3, 7.96, 27.97], [-0.01, 6.88, 28.8], [2.88, 7.24, 28.76], [-1.48, 5.65, 29.31], [1.2, 9.49, 29.23], [-0.14, 4.78, 30.45], [-2.9, 4.72, 30.33], [-4.39, 3.74, 30.45], [0.88, 9.89, 31.86], [-2.37, 7.77, 42.64], [0.0, 9.25, 42.79], [0.01, 9.25, 39.83], [-2.37, 7.76, 39.81], [-2.35, 7.79, 36.9], [0.01, 9.26, 36.93], [0.08, 9.3, 33.91], [-2.33, 7.75, 33.97], [-6.33, 8.76, 42.64], [-3.95, 10.25, 42.79], [-3.95, 10.25, 39.83], [-6.33, 8.76, 39.81], [-6.34, 8.78, 36.9], [-3.95, 10.24, 36.97], [-3.95, 10.24, 34.04], [-6.36, 8.71, 34.02], [0.79, 2.8, 42.64], [3.17, 4.29, 42.79], [3.17, 4.29, 39.83], [0.79, 2.8, 39.81], [0.81, 2.8, 36.95], [3.16, 4.29, 36.93], [3.1, 4.25, 33.87], [0.73, 2.74, 34.12], [-3.16, 3.79, 42.64], [-0.79, 5.28, 42.79], [-0.79, 5.28, 39.83], [-3.16, 3.79, 39.81], [-3.17, 3.79, 36.96], [-0.78, 5.29, 36.98], [-0.77, 5.29, 34.16], [-3.08, 3.84, 34.16], [-7.12, 4.79, 42.64], [-4.74, 6.28, 42.79], [-4.74, 6.28, 39.83], [-7.12, 4.79, 39.81], [-7.11, 4.76, 36.91], [-4.74, 6.29, 36.98], [-4.73, 6.3, 34.19], [-7.1, 4.82, 34.01], [-5.54, 12.73, 42.64], [-8.7, 7.27, 42.79], [-8.7, 7.27, 39.83], [-5.54, 12.73, 39.81], [-5.55, 12.7, 36.91], [-8.71, 7.25, 36.98], [-8.73, 7.25, 34.19], [-5.58, 12.74, 34.01], [1.59, 6.77, 42.64], [-1.58, 1.31, 42.79], [-1.58, 1.31, 39.83], [1.59, 6.77, 39.81], [1.59, 6.77, 36.9], [-1.58, 1.3, 37.0], [-1.59, 1.3, 34.21], [1.59, 6.78, 33.97]], "largest_force_eV_per_A": 0.07}, "notes_on_the_results": {"warnings": ["The Fermi level has reached r²SCAN's own conduction band, whose carriers hold it back, so the barriers are less sure. The edges are read just behind the relaxed atoms.", "HoAs has few states at its Fermi level, which its faces, strain or doping can therefore move, and it's calculated without spin–orbit coupling. On this k-mesh its slab shows a gap of 0.12 eV, within which that level is unsure, and the standard errors allow half of it."]}, "run_times": ["structure search with the learned potential PET-MAD and D3 (224 atoms): 368 s on 16 vCPUs (Intel Xeon).", "r²SCAN+rVV10 potentials and edges of a bulk crystal in our DFT code (28 atoms): 12 s on 16 vCPUs (Intel Xeon).", "HSE06 band edges of a bulk crystal in our DFT code (28 atoms): 8 s on 60 vCPUs (AMD EPYC).", "r²SCAN+rVV10 relaxation of a slab in our DFT code, 3 runs (56 to 224 atoms): 29 to 625 s each on 16 vCPUs (AMD EPYC).", "r²SCAN+rVV10 single point of a slab in our DFT code, 2 runs (168 to 224 atoms): 170 to 456 s each on 60 vCPUs (AMD EPYC, Intel Xeon).", "r²SCAN+rVV10 single point of a slab in our DFT code (56 atoms): 29 s on 16 vCPUs (AMD EPYC)."]}